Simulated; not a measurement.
{"title": "Diffusion of Be through WC, as an interstitial", "series": ["Be in conducting carbides, between the sites", "Guests in WC, between the sites"], "method": "Plane-wave PAW DFT in our DFT code, in a neutral periodic cell of the ideal crystal, of fixed size, at 0 K, with no zero-point energy or spin–orbit coupling. The learned potentials PET-MAD-S 1.6 and PET-OMat-S 1.0 proposed starting structures, and give none of the values. r²SCAN relaxed them with quicker settings: a 2×2×2 k-mesh, a smearing of 0.2 eV, coarser grids, larger cores for a host's late metals, and plane waves that fade out around 390 eV. r²SCAN's energies are single points at those structures, on a 6×6×6 mesh (interpolated from a coarser one) with that cutoff at 390 eV and a search for lower electronic and magnetic states, and are extrapolated from a smearing of 0.1 eV to none. PBEsol, RPBE and optB86b-vdW gave single points on the coarse mesh, with spin only where r²SCAN has moments and with those structures stretched to each one's own lattice, and take r²SCAN's correction for the mesh.", "search": "As the barrier was high, each potential led a search of its own. In the one that is kept, the potential found 5 forms and tried 35 paths between them. Over both, r²SCAN made 28 relaxations, screened the saddles that could matter by single points, and made 12 climbing-image elastic bands, from bent starts. No saddle's vibrations were calculated. The search lets the guest push out a host atom that stays near, but adds no other defect to the ideal crystal. This is diffusion through the perfect lattice, while in a real film grain boundaries are often much faster.", "definitions": "The migration barrier is the highest saddle of the lowest path found on which the guest can travel without end, over the defect's lowest form. The highest saddle over the guest's own element is the solution energy plus the barrier. The guest comes from hexagonal close-packed Be. The host's formation energy takes its carbon from diamond. A relaxation volume is by how much the defect would swell the crystal at a fixed shape (which the bulk modulus also assumes), and directions are on the conventional cell's three axes.", "known_errors": "Interstitials' barriers in compounds haven't been checked against measurements. In tests, a final mesh 1.6 times as dense moved 9 barriers by 0.01 eV on average (0.4% of their size, and 0.03 eV at most), and 21 vacancies' formation energies by 0.03 eV on average (1.4% of their size, and 0.13 eV at most). Cells of twice the size moved 14 barriers by 0.09 eV on average (3.0% of their size, and 0.39 eV at most), and 12 vacancies' formation energies by 0.07 eV on average (2.3% of their size, and 0.29 eV at most). VASP in our DFT code's place moved 7 barriers by 0.01 eV on average (0.3% of their size, and 0.02 eV at most), and 4 vacancies' formation energies by 0.01 eV on average (0.3% of their size, and 0.02 eV at most). The search can miss a lower path or form. Of 53 routes that a test searched again, twice as hard and with other potentials, 4 ended with a saddle or a resting form over 0.1 eV lower, and 2 with one that much higher, by up to 23% of the barrier. ", "host": {"name": "WC", "structure": "WC type", "space_group": "P-6m2 (187)", "r²SCAN lattice constants, Å": [2.913, 2.913, 2.836], "r²SCAN bulk modulus, GPa": 404, "supercell": "128 sites, at least 11.34 Å from their images", "formation energy, eV per atom": {"r²SCAN": -0.23, "PBEsol": -0.25, "RPBE": -0.2, "optB86b-vdW": -0.25}, "r²SCAN mean Bader charges, e": {"W": 1.49, "C": -1.49}, "r²SCAN chemical potentials, in eV from the pure elements'": {"W-rich": {"W": 0.0, "C": -0.46}, "C-rich": {"W": -0.46, "C": 0.0}}}, "values": {"migration barrier, eV": {"r²SCAN": 5.53, "PBEsol": 5.14, "RPBE": 5.05, "optB86b-vdW": 5.15}, "solution energy, eV": {"r²SCAN": 0.67, "PBEsol": 0.73, "RPBE": 0.76, "optB86b-vdW": 0.76}, "highest saddle over the guest's own element, eV": {"r²SCAN": 6.2, "PBEsol": 5.87, "RPBE": 5.81, "optB86b-vdW": 5.91}, "directions": "That barrier is for travel within the (0 0 1) plane or any equivalent.", "migration barrier in all three dimensions (an upper bound), eV": {"r²SCAN": 6.81, "PBEsol": 6.79, "RPBE": 6.49, "optB86b-vdW": 6.57}, "agreement": "r²SCAN, PBEsol, RPBE and optB86b-vdW put the migration barrier from 5.05 to 5.53 eV, a spread of 9% of r²SCAN's value."}, "rates": {"about": "Each is log₁₀ of a rate in s⁻¹, as ν exp(−E/kT) with that functional's energy. ν is 22 THz, the frequency in a sine-shaped well of the limiting hop's r²SCAN height, length and mass. That leaves out the entropy and the number of equivalent hops, which can add two or more decades, and an error of 0.1 eV is 0.75 decades at 400 °C.", "one interstitial's passages over the highest saddle": {"100 °C": {"r²SCAN": -61.3, "PBEsol": -56.1, "RPBE": -54.9, "optB86b-vdW": -56.2}, "400 °C": {"r²SCAN": -28.0, "PBEsol": -25.2, "RPBE": -24.5, "optB86b-vdW": -25.2}, "800 °C": {"r²SCAN": -12.6, "PBEsol": -10.8, "RPBE": -10.4, "optB86b-vdW": -10.8}}}, "the lowest form, in r²SCAN": {"form": "The guest lies off the sites, 1.68 Å from the nearest.", "guest's nearest atoms' distances, Å": {"C": [1.72, 1.72, 1.72]}, "guest's Bader charge, e": 1.44, "guest's Bader volume, Å³": 1.7, "guest's moment, μB": 0.0, "relaxation volume, Å³": 5.5, "atoms around the guest (x y z from it, Å)": "C 1.49 0.86 0.00; C 0.00 -1.72 0.00; C -1.49 0.86 0.00; W 0.00 1.74 -1.46; W 1.50 -0.87 -1.46; W 1.50 -0.87 1.46; W -1.50 -0.87 -1.46; W 0.00 1.74 1.46; W -1.50 -0.87 1.46; C -1.46 0.84 2.84; C -1.46 0.84 -2.84; C 1.46 0.84 2.84; C 0.00 -1.69 2.84; C 1.46 0.84 -2.84; C 0.00 -1.69 -2.84; C 2.92 -1.69 0.00; C 0.00 3.37 0.00; C -2.92 -1.69 0.00"}, "the highest saddle, in r²SCAN": {"on a hop in which": "the guest moves 1.66 Å and an atom of C moves 1.63 Å", "guest's nearest atoms' distances, Å": {"C": [1.69], "W": [2.15, 2.15]}, "guest's Bader charge, e": 1.47, "guest's Bader volume, Å³": 1.9, "guest's moment, μB": 0.0, "relaxation volume, Å³": 8.2, "atoms around the guest (x y z from it, Å)": "C -0.46 1.62 0.00; W -0.64 -1.42 1.48; W -0.64 -1.42 -1.48; W 0.94 1.26 1.53; W 0.94 1.26 -1.53; C 0.82 -2.17 0.00; C 2.30 0.37 0.00; W -2.07 1.22 1.42; W -2.07 1.22 -1.42; C -0.61 0.35 2.84; C -0.61 0.35 -2.84; W 2.29 -1.32 1.42; W 2.29 -1.32 -1.42; C 0.83 2.89 0.00; C -2.06 -2.19 0.00"}, "path": {"about": "Energies here are r²SCAN's with the quicker settings, over form A, which is the lowest with the final ones. These hops can be repeated without end, and each round advances the guest by 2.52 Å along [1 -1 0] on average.", "forms": {"A": {"energy, eV": 0.0, "form": "The guest lies off the sites, 1.68 Å from the nearest."}, "B": {"energy, eV": 4.54, "form": "The guest is on a site of C, 0.03 Å from its centre. An atom of C (1.7 Å from the guest) lies off the sites, 1.68 Å from an atom of C."}}, "hops": [{"from": "A", "to": "B", "in which": "the guest moves 1.66 Å and an atom of C moves 1.63 Å", "top, eV": 5.51}, {"from": "B", "to": "A", "in which": "the guest moves 1.66 Å and an atom of C moves 1.63 Å", "top, eV": 5.51}]}, "run_times": ["r²SCAN relaxation of the perfect supercell, in our DFT code (128 atoms): 47 s on 16 vCPUs (AMD EPYC).", "r²SCAN single points at the full cutoff, on the fine mesh with a search for lower electronic states, and on the coarse mesh, in our DFT code (128 atoms): 577 s on 16 vCPUs (AMD EPYC).", "single points in PBEsol, RPBE, optB86b-vdW, in our DFT code (128 atoms): 96 s on 8 vCPUs (AMD EPYC).", "relaxations of a reference crystal or molecule in each functional, in our DFT code, 8 runs (1 to 8 atoms): 4 to 17 s each on 8 vCPUs (AMD EPYC).", "a search for forms and paths with the learned potential PET-OMat-S 1.0, which only proposes structures (129 atoms): 1,322 s on 8 vCPUs (Intel Xeon).", "a stretch of the search for the lowest path, which is many r²SCAN relaxations and elastic bands, in our DFT code, 2 runs (129 atoms): 152 to 192 s each on one H100.", "a search for forms and paths with the learned potential PET-MAD-S 1.6, which only proposes structures (129 atoms): 2,957 s on 8 vCPUs (AMD EPYC).", "r²SCAN single points at the full cutoff, on the fine mesh with a search for lower electronic states, and on the coarse mesh, in our DFT code, 3 runs (129 atoms): 26 s each on one H100.", "single points in PBEsol, RPBE, optB86b-vdW, in our DFT code (129 atoms): 20 s on one H100."]}